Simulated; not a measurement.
{"material": "amorphous La₅₈Si₃₆Y₆ oxide", "family": "silicate, aluminate and oxynitride glasses", "design": {"Al": 0, "Mg": 0, "Sr": 0, "La": 58, "Y": 6, "Sc": 0, "Ta": 0, "Ti": 0, "nitrogen": 0}, "nominal_atomic_percent": {"La": 21.64, "Si": 13.43, "Y": 2.24, "O": 62.69}, "method": "One small cell of this glass, which a learned potential quenched from the melt. r²SCAN in the DFT code relaxed the atoms without spin, in a cell whose volume the potential had set, and HSE06 was run on the result. A gap lies between a cell's highest filled and lowest empty levels at Γ, so tail and defect states count. The formation energy is from the elements' crystals and O₂ and N₂ molecules, with no correction. The quench is many orders of magnitude faster than any real melt's, and the glass has no hydrogen or pores, so a deposited film may be denser or lighter. This composition may crystallise or unmix when it is really melted.", "check_against_measurements": "None of these values has been checked against measurements.", "atoms_in_the_cell": {"La": 18, "O": 52, "Si": 11, "Y": 2}, "shows_crystalline_order": false, "formation_energy_ev_per_atom": -3.485, "r2scan_gap_ev": 4.313, "hse06_gap_ev": 5.394, "relaxation": {"converged": true, "steps": 14, "energy_change_ev": -0.163, "largest_force_left_ev_per_angstrom": 0.051}, "structure_from_the_learned_potential": {"cubic_cell_side_angstrom": 10.781, "positions_angstrom": {"La": [[2.812, 1.923, 6.482], [0.336, 8.901, 0.726], [6.182, 3.617, 9.186], [5.135, 10.311, 4.152], [4.779, 5.459, 1.931], [9.581, 1.275, 6.53], [5.526, 6.428, 6.117], [7.523, 6.824, 9.481], [3.319, 5.997, 9.191], [0.136, 4.18, 8.702], [2.72, 2.866, 0.558], [4.082, 10.424, 9.55], [8.392, 10.624, 9.904], [8.453, 6.625, 3.093], [7.02, 3.282, 4.22], [8.891, 10.472, 3.32], [0.001, 3.727, 4.096], [10.663, 8.046, 7.957]], "O": [[6.68, 6.921, 1.115], [7.465, 1.724, 7.845], [8.831, 9.844, 7.443], [2.114, 1.047, 9.994], [3.206, 10.568, 7.201], [4.868, 8.953, 1.946], [4.034, 7.169, 0.384], [4.161, 8.584, 5.615], [4.644, 1.238, 0.664], [9.299, 8.235, 9.881], [8.158, 4.546, 10.01], [2.683, 9.42, 0.398], [10.767, 6.587, 2.029], [2.282, 5.09, 1.628], [6.184, 5.65, 3.907], [4.615, 4.298, 10.726], [5.609, 5.823, 8.504], [7.103, 7.888, 7.143], [9.715, 8.35, 3.963], [1.355, 5.97, 4.788], [5.633, 1.508, 5.733], [8.897, 1.92, 4.454], [5.601, 3.184, 2.26], [1.452, 3.817, 6.131], [6.488, 9.265, 10.64], [7.276, 8.909, 2.592], [9.426, 10.419, 1.091], [3.345, 8.255, 8.204], [6.512, 0.867, 2.725], [0.132, 4.347, 0.465], [2.548, 7.907, 2.543], [1.232, 6.059, 7.525], [1.124, 6.674, 10.443], [6.188, 10.305, 7.62], [0.776, 1.413, 5.006], [7.288, 9.92, 5.278], [0.886, 10.248, 3.142], [2.265, 3.872, 9.249], [8.772, 4.089, 2.656], [1.539, 8.716, 6.206], [0.186, 10.182, 9.298], [9.584, 3.598, 6.761], [3.105, 0.751, 4.162], [4.857, 1.723, 8.236], [10.203, 1.851, 9.982], [3.517, 5.394, 6.475], [1.328, 2.132, 2.594], [7.165, 1.957, 0.353], [9.132, 5.422, 5.02], [9.186, 6.02, 7.7], [0.755, 1.612, 7.815], [7.131, 4.562, 6.5]], "Si": [[0.661, 0.958, 9.311], [7.38, 9.422, 6.801], [5.949, 1.774, 1.475], [1.92, 5.383, 6.188], [0.906, 5.705, 0.983], [6.37, 8.531, 1.317], [8.715, 4.973, 6.529], [3.447, 8.345, 1.307], [3.063, 8.997, 6.772], [6.05, 1.156, 7.264], [1.549, 0.878, 3.638]], "Y": [[1.049, 8.045, 4.101], [9.019, 3.255, 0.681]]}}, "structure_relaxed_by_dft": {"cubic_cell_side_angstrom": 10.781, "positions_angstrom": {"La": [[2.78, 1.935, 6.428], [0.41, 8.84, 0.533], [6.231, 3.617, 9.149], [5.109, 10.332, 4.085], [4.813, 5.436, 1.938], [9.608, 1.376, 6.57], [5.483, 6.45, 6.162], [7.488, 6.879, 9.498], [3.321, 5.984, 9.196], [0.068, 4.372, 8.888], [2.734, 2.852, 0.589], [4.072, 10.438, 9.46], [8.456, 10.624, 9.926], [8.443, 6.612, 3.206], [7.04, 3.302, 4.234], [8.958, 10.421, 3.366], [0.056, 3.739, 3.988], [10.423, 8.095, 7.578]], "O": [[6.749, 6.88, 1.158], [7.387, 1.792, 7.696], [8.745, 9.962, 7.383], [2.118, 1.019, 10.007], [3.173, 10.561, 7.154], [4.953, 8.924, 1.917], [4.1, 7.115, 0.37], [4.156, 8.594, 5.548], [4.686, 1.198, 0.651], [9.422, 8.19, 9.714], [8.218, 4.592, 10.029], [2.77, 9.378, 0.306], [0.054, 6.62, 2.174], [2.333, 5.039, 1.812], [6.222, 5.672, 3.955], [4.606, 4.301, 10.694], [5.634, 5.825, 8.507], [7.073, 7.961, 7.157], [9.715, 8.327, 4.286], [1.376, 5.993, 4.806], [5.505, 1.53, 5.674], [8.953, 1.982, 4.463], [5.601, 3.171, 2.247], [1.389, 3.817, 6.054], [6.625, 9.187, 10.652], [7.389, 8.847, 2.599], [9.449, 10.27, 1.089], [3.455, 8.238, 8.13], [6.597, 0.874, 2.683], [0.151, 4.326, 0.702], [2.606, 7.931, 2.48], [1.175, 6.07, 7.528], [1.188, 6.57, 10.58], [6.096, 10.365, 7.581], [0.774, 1.358, 5.015], [7.203, 9.946, 5.236], [0.804, 10.211, 3.14], [2.175, 3.905, 9.369], [8.71, 4.153, 2.644], [1.552, 8.694, 6.183], [0.145, 10.25, 9.203], [9.495, 3.607, 7.076], [3.067, 0.71, 4.085], [4.798, 1.789, 8.191], [10.219, 1.876, 9.987], [3.472, 5.343, 6.517], [1.262, 2.073, 2.581], [7.185, 1.978, 0.316], [9.097, 5.221, 5.07], [9.079, 6.085, 7.658], [0.819, 1.681, 7.818], [7.066, 4.538, 6.551]], "Si": [[0.676, 1.011, 9.29], [7.291, 9.497, 6.775], [5.98, 1.767, 1.449], [1.875, 5.37, 6.207], [0.972, 5.679, 1.16], [6.462, 8.489, 1.335], [8.649, 4.912, 6.601], [3.532, 8.329, 1.257], [3.077, 8.983, 6.729], [5.966, 1.21, 7.198], [1.496, 0.826, 3.624]], "Y": [[1.082, 8.021, 4.043], [9.009, 3.271, 0.724]]}}, "run_times": ["a learned potential's quench at 7 K/ps in LAMMPS, 4 melts to a run, 4 runs (402 atoms): 3,413 to 3,513 s each on 4 vCPUs (AMD EPYC).", "a learned potential's quench of 6 small cells in LAMMPS (83 atoms): 247 s on 4 vCPUs (AMD EPYC).", "r²SCAN relaxation, 6 runs (78 to 83 atoms): 33 to 85 s each on 16 vCPUs (AMD EPYC, Intel Xeon).", "r²SCAN single point, 6 runs (78 to 83 atoms): 7 to 16 s each on 16 vCPUs (AMD EPYC, Intel Xeon).", "HSE06 single point, 6 runs (78 to 83 atoms): 19 to 49 s each on 16 vCPUs (AMD EPYC, Intel Xeon)."]}